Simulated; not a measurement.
{"formula": "In4P6N12S", "space_group": "Cm", "property": "elastic stiffness", "method": {"name": "r²SCAN, from the stresses under strains of about 1% with the atoms relaxed, at 0 K", "program": "dft", "known_error": "In our tests of r²SCAN on semiconductors and insulators without moments, the bulk modulus was typically 6% from the measured one (167 crystals), and the shear modulus 4%, mostly too high (57)."}, "notes": ["The constants are the independent ones, in Voigt's notation, with x along a and y in the plane of a and b.", "The first three moduli are a polycrystal's, as Hill's means of Reuss's and Voigt's bounds, and they give the sound speeds and the Debye temperature. The hydrostatic bulk modulus is a single crystal's, in the limit of zero pressure. The minimum conductivity is Cahill's estimate of what vibrations alone would carry in the same solid fully disordered, at high temperature, and isn't the crystal's.", "An elastically stable crystal can still have unstable vibrations."], "structure": {"cell": {"a": 8.761, "b": 11.807, "c": 7.432, "beta": 126.12}, "sites": [["In", "2a", 0, 0, 0], ["In", "2a", 0.2302, 0, 0.534], ["In", "4b", 0.2799, 0.3238, 0.2581], ["P", "4b", 0.0848, 0.3749, 0.4992], ["P", "4b", 0.3357, 0.1283, -0.0034], ["P", "4b", 0.4539, 0.2558, 0.7496], ["N", "2a", 0.2679, 0, 0.9666], ["N", "2a", 0.5191, 0, 0.5138], ["N", "4b", 0.0229, 0.337, 0.249], ["N", "4b", 0.1683, 0.211, 0.9675], ["N", "4b", 0.3134, 0.3643, 0.6621], ["N", "4b", 0.379, 0.1533, 0.8181], ["N", "4b", 0.4609, 0.2173, 0.5388], ["S", "2a", 0.7154, 0, 0.0677]], "relaxed_in": "r²SCAN", "starting_structure": "a guess, made by putting other elements into another crystal's structure, and relaxing or resizing it with learned potentials"}, "values": {"bulk_modulus_GPa": 63.5, "shear_modulus_GPa": 58.6, "young_modulus_GPa": 134, "poisson_ratio": 0.15, "elastically_stable": true, "elastic_constants_GPa": {"C11": 115, "C12": 32.7, "C13": 0.4, "C22": 200, "C23": 20.1, "C33": 175, "C44": 23.2, "C55": 94.0, "C66": 68.8, "C15": -9.7, "C25": -3.3, "C35": -7.8, "C46": 1.3}, "density_g_per_cm3": 4.52, "hydrostatic_bulk_modulus_GPa": 60.7, "bulk_modulus_bounds_GPa": [60.7, 66.3], "shear_modulus_bounds_GPa": [50.9, 66.3], "universal_anisotropy_index": 1.6, "bulk_over_shear_modulus": 1.08, "young_moduli_along_x_y_z_GPa": [108, 189, 172], "linear_compressibilities_along_x_y_z_per_TPa": [7.92, 3.18, 5.39], "longitudinal_sound_speed_km_per_s": 5.6, "transverse_sound_speed_km_per_s": 3.6, "mean_sound_speed_km_per_s": 3.95, "debye_temperature_K": 494, "minimum_lattice_thermal_conductivity_W_per_m_K": 1.3}, "ground_state": {"method": "r²SCAN", "program": "dft", "energy_above_hull_meV_per_atom": 79, "magnetic_order": "none"}, "notes_on_the_results": {"notes": ["The remaining notes are on the crystal's structure and ground state.", "At its size, the gap in r²SCAN is typically 20 to 40% too narrow, by our tests, and can be under half the real one."]}, "run_times": {"this_property": ["r²SCAN relaxation in a fixed cell for the elastic constants, 9 runs (23 atoms, 60 k-points): from 25 s (5 steps) to 81 s (9 steps) on 16 vCPUs (AMD EPYC), summing to 7.2 min."]}}